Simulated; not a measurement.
{"series": "Adsorption of H2S on bare Al₂O₃", "what_changes": "its form and face", "about": "These values are gathered from the members' own records, and the series may have further members that aren't given here. A pair of members is compared in the methods that have both. The methods disagree on it if two put it in opposite orders, each by more than any stated margin, and it's otherwise too close to tell if one is within that margin. Signs are counted likewise. A percentage is null where the mean size is within the margin. Agreement between methods doesn't show that they're right.", "quantities": [{"quantity": "adsorption energy, in eV", "methods_and_checks": ["Plane-wave PAW DFT, with one adsorbate in a periodic slab's cell. A learned potential proposed the poses, r²SCAN+rVV10 relaxed the best, and the other functionals took its lowest structure, which they relaxed again on metals and left as it was elsewhere, so another form may be lower in them. Each value is for the lowest structure found in which the adsorbate stays whole, counted from the clean slab and the free adsorbate, and is negative for binding. A member that reacted in every start, or in effect in its lowest structure, is missing. Reactions weren't searched for and no barrier was calculated, so a member with no remark on a lower product may be only metastable too. Members can also differ in their cell, as each one's coverage shows, and unlike surfaces in their slab's thickness and in how fully they're ended."], "members": [{"member": "bare α-Al₂O₃(0001)", "note": "0.7 per nm²; S bonded to the surface's Al at 2.44 Å, hydrogen-bonded; the search also met a lower product of a reaction, at -1.61 eV in r²SCAN+rVV10; its class is unchecked against measurements", "r²SCAN+rVV10": -1.02, "rev-vdW-DF2": -0.93, "RPBE-D3": -0.93, "HSE06-D3": -1.08, "ωB97M-V": -0.93}, {"member": "bare α-Al₂O₃(1-102)", "note": "0.8 per nm²; S bonded to the surface's Al at 2.49 Å; the search also met a lower product of a reaction, at -1.40 eV in r²SCAN+rVV10; its class is unchecked against measurements", "r²SCAN+rVV10": -0.83, "rev-vdW-DF2": -0.76, "RPBE-D3": -0.75, "HSE06-D3": -0.89, "ωB97M-V": -0.81}, {"member": "bare amorphous Al₂O₃", "note": "0.9 per nm²; S bonded to the surface's Al at 2.48 Å, hydrogen-bonded; the search also met a lower product of a reaction, at -1.78 eV in r²SCAN+rVV10; its class is unchecked against measurements. ", "rev-vdW-DF2": -0.81, "RPBE-D3": -0.81, "HSE06-D3": -0.9, "ωB97M-V": -0.8}]}]}